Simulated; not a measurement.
{"material": "Pnma LaYO₃(110) on P6₃mc AlN(10-10)", "family": "junctions of semiconductors and insulators", "design": {"substrate": "AlN", "film": "LaYO3", "fit": 1}, "method": "One abrupt interface between two stoichiometric slabs in vacuum, at 0 K, with the film strained to the substrate. Indices are on the axes of each space group's standard setting. Each crystal was relaxed beforehand in r²SCAN+rVV10 in VASP. The learned potential PET-MAD ranked its faces and endings, and with D3 chose the arrangement, and but for magnetic metals and some other magnets set the film's thinning and inner displacements and each slab's far face, which DFT holds as they are. r²SCAN+rVV10 in our DFT code (PAW, 480 eV, dipole correction) relaxed up to 6 Å on each side of the interface, and the same atoms of each slab alone, for up to three pairs of endings. The values are those of the pair with the highest work of separation less the cost of its two cuts, which is the potential's less what the bare slabs gain in DFT. Band edges are those of the unstrained bulk crystals in HSE06, plus any spin–orbit shift from r²SCAN in VASP, lined up by the atoms' potentials in each slab's middle, and followed to the interface along any field there.", "check_against_measurements": {"summary": "The valence offsets were compared with published measurements on 103 pairs, whatever face was measured, and the conduction offsets on 40, many of them derived from measured gaps. They were 0.91 and 0.93 eV off (root mean square). Half of the valence offsets were within 0.38 eV, but 19 missed by over 1 eV, and the worst by 3.9 eV. Sorted afterwards, those with a face that is said to be made neutral by a partly filled plane, or with a warning of a field, did no better than predicting no change, and those with a gap of over 6 eV were about 1.2 eV off. The work and the dipole are unchecked. About a fifth of the library was added after this comparison: most of its magnets, ordered alloys and semimetals, every crystal of over 24 atoms, and those with Pr, Nd or a noble gas.", "properties": {"valence offset": {"bar": "missed, with a mean error in a change of 0.92 eV, against a bar of 0.35 and 1.76 for predicting no change", "least_change_taken_as_resolved": "0.95 eV"}, "conduction offset": {"bar": "missed, with a mean error in a change of 0.70 eV, against a bar of 0.35 and 1.42 for predicting no change", "least_change_taken_as_resolved": "0.95 eV"}}}, "warnings": ["Nothing tests how far the two crystals would react in time, or whether this interface could be grown. Other faces, endings or oxygen contents can give very different values."], "caution": "Some of these results are doubtful; see the notes after them.", "substrate": {"formula": "AlN", "space_group": "P6_3mc", "lattice_lengths_A": [3.102, 3.102, 4.972], "face": "(10-10)", "cells_in_the_ending": 1, "outer_planes_before_relaxing": "AlN, AlN at 0.9 Å, AlN at 2.7 Å", "on_the_relaxed_bare_face": "each element's outermost atom lies at a depth of 0.0 Å for N and 0.2 Å for Al", "hse06_gap_eV": 5.64, "r2scan_rvv10_gap_without_spin_orbit_coupling_eV": 4.88, "spin_orbit_coupling_included": false, "bare_ionisation_energy_eV": 6.85, "bare_electron_affinity_eV": 1.21}, "film": {"formula": "LaYO3", "space_group": "Pnma", "lattice_lengths_A": [6.075, 8.487, 5.868], "face": "(110)", "cells_in_the_ending": 1, "outer_planes_before_relaxing": "La, O₂ at 0.4 Å, O at 0.9 Å, Y₂ at 1.5 Å (the cut goes through a plane of LaO₃, and leaves it partly filled, with O₂)", "on_the_relaxed_bare_face": "each element's outermost atom lies at a depth of 0.0 Å for La, 0.2 Å for O and 1.3 Å for Y", "note": "The lattice lengths are the unstrained crystal's, and the bare levels the strained film's.", "hse06_gap_eV": 6.36, "r2scan_rvv10_gap_without_spin_orbit_coupling_eV": 4.99, "spin_orbit_coupling_included": true, "bare_ionisation_energy_eV": 5.39, "bare_electron_affinity_eV": -0.96}, "fit": "1 cell of LaYO₃(110) on 4 of AlN(10-10), with [001] along [1-21-3], in 61.7 Å² and 192 atoms; the film is strained by +3.8% and −3.0% in the plane and +0.0% along its normal", "values": {"valence_offset_eV": -0.45, "conduction_offset_eV": 0.26, "work_of_separation_J_per_m2": 2.36, "shortest_distance_across_A": 1.75, "interface_dipole_eV": -1.91, "alignment": "straddling (type I), with the lower conduction edge in AlN and the higher valence edge in AlN"}, "standard_errors": {}, "definitions": {"valence_offset_eV": "The film's valence edge less the substrate's.", "conduction_offset_eV": "The film's conduction edge less the substrate's.", "work_of_separation_J_per_m2": "The energy to part the interface into two relaxed slabs, with the film still strained.", "shortest_distance_across_A": "The shortest distance between an atom of the substrate and one of the film.", "interface_dipole_eV": "How far joining raises the film's levels against the substrate's, from where a common vacuum level puts them."}, "search": ["the learned potential PET-MAD, with D3's dispersion, relaxed 32 placings, and has a work of separation of 2.43 J/m² for this one", "AlN ends, before relaxing and in one cell of its face, in AlN, AlN at 0.9 Å, AlN at 2.7 Å", "LaYO₃ ends, before relaxing and in one cell of its face, in La, O₂ at 0.4 Å, O at 0.9 Å, Y₂ at 1.5 Å (the cut goes through a plane of LaO₃, and leaves it partly filled, with O₂)"], "other_endings": [], "bonding": "shortest distance across 1.75 Å (O–Al, the film's atom first); contacts within 1.17 times their covalent radii and 0.7 Å of both atoms' shortest: O–Al 4.9 per nm² at 1.75–1.78 Å, La–N 4.9 per nm² at 2.61–3.14 Å, Y–N 6.5 per nm² at 2.62–2.98 Å, La–Al 1.6 per nm² at 2.92 Å, Y–Al 3.2 per nm² at 3.29–3.40 Å", "structure": {"cell_A": [[3.102, 4.972, 0.0], [-9.305, 4.972, 0.0], [0.0, 0.0, 51.2]], "symbols": "Al N Al N Al N Al N Al N Al N Al N Al N Al N Al N Al N Al N Al N Al N Al N Al N Al N Al N Al N Al N Al N Al N Al N Al N Al N Al N Al N Al N Al N Al N Al N Al N Al N Al N Al N Al N Al N Al N Al N Al N Al N Al N Al N Al N Al N Al N Al N Al N Al N Al N Al N Al N Al N Al N Al N Al N La O O O Y Y O O La O O La O O Y Y O O La O O La O O Y Y O O La O O La O O Y Y O O La O O La O O Y Y O O La O O La O O Y Y O O La O O La O O Y Y O O La O O La O O Y Y O O O La", "substrate_atoms": 112, "positions_from_the_learned_potential_A": [[-6.21, 4.84, 6.84], [-3.1, 8.06, 6.64], [-4.65, 7.48, 7.41], [-4.65, 5.58, 7.47], [-7.76, 4.95, 9.32], [-4.65, 8.04, 9.28], [-6.2, 7.46, 10.16], [-6.2, 5.56, 10.17], [-6.2, 4.96, 11.96], [-3.1, 8.04, 11.96], [-4.65, 7.45, 12.86], [-4.65, 5.55, 12.86], [-7.75, 4.96, 14.65], [-4.65, 8.04, 14.65], [-6.2, 7.45, 15.54], [-6.2, 5.55, 15.54], [-6.2, 4.96, 17.33], [-3.1, 8.04, 17.33], [-4.65, 7.45, 18.23], [-4.65, 5.55, 18.23], [-7.76, 4.98, 20.03], [-4.64, 8.06, 20.01], [-6.16, 7.46, 20.9], [-6.2, 5.56, 20.93], [-6.19, 4.95, 22.74], [-3.14, 8.03, 22.68], [-4.62, 7.38, 23.63], [-4.62, 5.49, 23.58], [-3.1, 4.84, 6.84], [-3.1, 3.09, 6.64], [-4.65, 2.5, 7.41], [-1.55, 5.58, 7.47], [-4.65, 4.95, 9.32], [-4.65, 3.06, 9.28], [-3.1, 7.46, 10.16], [-3.1, 5.56, 10.17], [-3.1, 4.96, 11.96], [-3.1, 3.07, 11.96], [-1.55, 7.45, 12.86], [-1.55, 5.55, 12.86], [-4.65, 4.96, 14.65], [-4.65, 3.07, 14.65], [-3.1, 7.45, 15.54], [-3.1, 5.55, 15.54], [-3.1, 4.96, 17.33], [-3.1, 3.07, 17.33], [-1.55, 7.45, 18.23], [-1.55, 5.55, 18.23], [-4.66, 4.96, 20.0], [-4.65, 3.07, 20.02], [-3.11, 7.46, 20.89], [-3.1, 5.56, 20.85], [-3.11, 4.95, 22.59], [-3.1, 3.05, 22.72], [-1.61, 7.35, 23.49], [-1.58, 5.49, 23.57], [-6.21, 9.81, 6.84], [-6.2, 8.06, 6.64], [1.55, 2.5, 7.41], [-7.76, 5.58, 7.47], [1.55, 4.95, 9.32], [1.55, 3.06, 9.28], [-0.0, 2.49, 10.16], [-0.0, 0.59, 10.17], [-6.2, 9.94, 11.96], [-6.2, 8.04, 11.96], [-7.75, 7.45, 12.86], [-7.75, 5.55, 12.86], [1.55, 4.96, 14.65], [1.55, 3.07, 14.65], [0.0, 2.48, 15.54], [0.0, 0.58, 15.54], [-6.2, 9.94, 17.33], [-6.2, 8.04, 17.33], [-7.75, 7.45, 18.23], [-7.75, 5.55, 18.23], [1.56, 4.97, 20.04], [1.56, 3.06, 20.03], [-0.02, 2.46, 20.87], [0.01, 0.57, 20.98], [0.01, 0.02, 22.88], [-6.14, 8.08, 22.73], [-7.73, 7.39, 23.24], [-7.68, 5.65, 23.72], [-0.0, 4.84, 6.84], [-0.0, 3.09, 6.64], [-1.55, 2.5, 7.41], [1.55, 5.58, 7.47], [-1.55, 4.95, 9.32], [-1.55, 3.06, 9.28], [-3.1, 2.49, 10.16], [-0.0, 5.56, 10.17], [-0.0, 4.96, 11.96], [-0.0, 3.07, 11.96], [-1.55, 2.48, 12.86], [1.55, 5.55, 12.86], [-1.55, 4.96, 14.65], [-1.55, 3.07, 14.65], [-3.1, 2.48, 15.54], [0.0, 5.55, 15.54], [-0.0, 4.96, 17.33], [-0.0, 3.07, 17.33], [-1.55, 2.48, 18.23], [1.55, 5.55, 18.23], [-1.54, 4.96, 20.0], [-1.56, 3.06, 20.02], [-3.1, 2.46, 20.91], [-0.0, 5.54, 20.91], [-0.01, 4.96, 22.72], [-0.01, 3.06, 22.67], [-1.51, 2.39, 23.56], [1.48, 5.52, 23.65], [-0.3, 6.16, 44.56], [1.0, 4.33, 44.19], [-1.99, 2.84, 44.12], [-4.88, 2.93, 43.87], [-3.37, 4.34, 43.16], [-6.44, 9.36, 43.11], [-1.29, 5.33, 42.62], [-4.5, 6.02, 42.29], [-0.25, 3.06, 42.39], [-7.59, 4.52, 42.05], [-7.16, 7.88, 41.85], [-3.0, 7.67, 41.86], [-1.07, 0.87, 41.77], [-3.33, 3.25, 41.35], [-0.12, 6.08, 40.75], [-6.33, 6.04, 40.93], [-0.01, 3.98, 40.21], [-2.21, 6.36, 39.87], [-6.47, 9.39, 39.77], [-5.53, 4.41, 39.62], [-5.21, 7.45, 39.46], [-3.18, 4.29, 39.27], [-8.05, 6.14, 39.28], [-2.08, 1.82, 38.99], [-0.1, 2.76, 38.35], [-3.2, 7.73, 38.35], [1.88, 3.7, 37.72], [-1.44, 4.35, 37.41], [-6.35, 6.24, 37.39], [-4.32, 2.97, 37.21], [-3.98, 6.1, 37.08], [0.13, 6.04, 36.89], [-7.26, 4.14, 36.81], [-0.25, 1.55, 36.49], [-6.28, 9.38, 35.89], [-3.18, 4.41, 35.88], [-6.11, 7.26, 35.28], [0.91, 4.67, 34.96], [-3.39, 7.74, 34.88], [-2.38, 2.72, 34.68], [-2.04, 5.84, 34.56], [-0.01, 2.57, 34.38], [-4.92, 4.46, 34.36], [-8.23, 5.11, 34.05], [-6.25, 6.05, 33.41], [-0.05, 6.05, 33.42], [-4.27, 6.99, 32.78], [-7.59, 7.64, 32.47], [-3.19, 4.56, 32.45], [-1.17, 1.29, 32.27], [-0.83, 4.41, 32.14], [-6.02, 9.33, 31.95], [-4.11, 2.45, 31.87], [-6.4, 4.84, 31.55], [-3.13, 7.69, 30.95], [-0.03, 2.72, 30.94], [-2.77, 5.64, 30.29], [-5.23, 7.89, 29.88], [-0.15, 6.03, 29.61], [-8.72, 5.87, 29.77], [1.05, 4.08, 29.55], [-6.39, 5.84, 29.41], [-1.73, 2.84, 29.52], [-5.29, 3.66, 29.21], [-3.24, 4.29, 28.68], [-6.28, 9.21, 28.3], [-1.43, 4.92, 27.29], [-4.47, 5.57, 27.22], [-0.32, 2.72, 27.52], [-7.3, 4.68, 27.39], [-7.24, 7.47, 27.24], [-3.03, 7.69, 27.14], [1.73, 5.67, 27.28], [-3.52, 2.51, 27.47], [0.13, 6.05, 25.89], [-6.32, 6.1, 25.9], [-1.54, 2.81, 25.29], [-4.67, 2.75, 25.21], [-4.73, 7.6, 25.37], [-3.13, 4.53, 25.46]], "relaxed_positions_A": [[-6.21, 4.84, 6.84], [-3.1, 8.06, 6.64], [-4.65, 7.48, 7.41], [-4.65, 5.58, 7.47], [-7.76, 4.95, 9.32], [-4.65, 8.04, 9.28], [-6.2, 7.46, 10.16], [-6.2, 5.56, 10.17], [-6.2, 4.96, 11.96], [-3.1, 8.04, 11.96], [-4.65, 7.45, 12.86], [-4.65, 5.55, 12.86], [-7.75, 4.96, 14.65], [-4.65, 8.04, 14.65], [-6.2, 7.45, 15.54], [-6.2, 5.55, 15.54], [-6.2, 4.96, 17.33], [-3.1, 8.04, 17.33], [-4.65, 7.45, 18.23], [-4.65, 5.55, 18.23], [-7.76, 4.98, 20.04], [-4.65, 8.06, 20.01], [-6.17, 7.47, 20.91], [-6.21, 5.57, 20.94], [-6.19, 4.95, 22.76], [-3.14, 8.03, 22.69], [-4.62, 7.37, 23.65], [-4.62, 5.49, 23.58], [-3.1, 4.84, 6.84], [-3.1, 3.09, 6.64], [-4.65, 2.5, 7.41], [-1.55, 5.58, 7.47], [-4.65, 4.95, 9.32], [-4.65, 3.06, 9.28], [-3.1, 7.46, 10.16], [-3.1, 5.56, 10.17], [-3.1, 4.96, 11.96], [-3.1, 3.07, 11.96], [-1.55, 7.45, 12.86], [-1.55, 5.55, 12.86], [-4.65, 4.96, 14.65], [-4.65, 3.07, 14.65], [-3.1, 7.45, 15.54], [-3.1, 5.55, 15.54], [-3.1, 4.96, 17.33], [-3.1, 3.07, 17.33], [-1.55, 7.45, 18.23], [-1.55, 5.55, 18.23], [-4.67, 4.96, 20.01], [-4.65, 3.07, 20.02], [-3.11, 7.46, 20.9], [-3.1, 5.56, 20.85], [-3.11, 4.95, 22.6], [-3.1, 3.05, 22.73], [-1.61, 7.36, 23.51], [-1.59, 5.49, 23.57], [-6.21, 9.81, 6.84], [-6.2, 8.06, 6.64], [1.55, 2.5, 7.41], [-7.76, 5.58, 7.47], [1.55, 4.95, 9.32], [1.55, 3.06, 9.28], [-0.0, 2.49, 10.16], [-0.0, 0.59, 10.17], [-6.2, 9.94, 11.96], [-6.2, 8.04, 11.96], [-7.75, 7.45, 12.86], [-7.75, 5.55, 12.86], [1.55, 4.96, 14.65], [1.55, 3.07, 14.65], [0.0, 2.48, 15.54], [0.0, 0.58, 15.54], [-6.2, 9.94, 17.33], [-6.2, 8.04, 17.33], [-7.75, 7.45, 18.23], [-7.75, 5.55, 18.23], [1.56, 4.97, 20.05], [1.56, 3.06, 20.03], [-0.02, 2.46, 20.88], [0.01, 0.57, 20.98], [0.01, 0.03, 22.89], [-6.14, 8.08, 22.73], [-7.73, 7.41, 23.27], [-7.68, 5.66, 23.73], [-0.0, 4.84, 6.84], [-0.0, 3.09, 6.64], [-1.55, 2.5, 7.41], [1.55, 5.58, 7.47], [-1.55, 4.95, 9.32], [-1.55, 3.06, 9.28], [-3.1, 2.49, 10.16], [-0.0, 5.56, 10.17], [0.0, 4.96, 11.96], [0.0, 3.07, 11.96], [-1.55, 2.48, 12.86], [1.55, 5.55, 12.86], [-1.55, 4.96, 14.65], [-1.55, 3.07, 14.65], [-3.1, 2.48, 15.54], [0.0, 5.55, 15.54], [0.0, 4.96, 17.33], [0.0, 3.07, 17.33], [-1.55, 2.48, 18.23], [1.55, 5.55, 18.23], [-1.54, 4.96, 20.01], [-1.56, 3.06, 20.02], [-3.11, 2.46, 20.92], [-0.0, 5.54, 20.91], [-0.02, 4.96, 22.73], [-0.01, 3.06, 22.67], [-1.51, 2.39, 23.57], [1.48, 5.51, 23.65], [-0.3, 6.15, 44.6], [1.0, 4.31, 44.23], [-1.99, 2.82, 44.16], [-4.88, 2.91, 43.9], [-3.37, 4.32, 43.2], [-6.44, 9.34, 43.15], [-1.3, 5.31, 42.66], [-4.51, 6.0, 42.33], [-0.25, 3.04, 42.43], [-7.59, 4.51, 42.08], [-7.16, 7.86, 41.89], [-3.0, 7.65, 41.9], [-1.07, 0.85, 41.81], [-3.34, 3.23, 41.39], [-0.12, 6.06, 40.79], [-6.33, 6.03, 40.97], [-0.01, 3.96, 40.25], [-2.21, 6.35, 39.91], [-6.47, 9.37, 39.81], [-5.53, 4.39, 39.66], [-5.21, 7.43, 39.5], [-3.18, 4.27, 39.31], [-8.05, 6.12, 39.32], [-2.08, 1.8, 39.03], [-0.1, 2.75, 38.39], [-3.21, 7.72, 38.39], [1.88, 3.69, 37.76], [-1.44, 4.34, 37.45], [-6.35, 6.23, 37.43], [-4.32, 2.96, 37.25], [-3.98, 6.08, 37.12], [0.13, 6.03, 36.93], [-7.27, 4.12, 36.85], [-0.25, 1.54, 36.52], [-6.28, 9.36, 35.93], [-3.18, 4.39, 35.92], [-6.11, 7.24, 35.32], [0.91, 4.66, 35.0], [-3.39, 7.73, 34.92], [-2.38, 2.7, 34.72], [-2.04, 5.82, 34.6], [-0.01, 2.55, 34.42], [-4.92, 4.44, 34.4], [-8.24, 5.09, 34.09], [-6.26, 6.03, 33.45], [-0.05, 6.03, 33.45], [-4.28, 6.97, 32.82], [-7.59, 7.63, 32.51], [-3.2, 4.54, 32.49], [-1.17, 1.27, 32.31], [-0.83, 4.4, 32.18], [-6.03, 9.32, 31.99], [-4.12, 2.44, 31.91], [-6.4, 4.82, 31.59], [-3.13, 7.68, 30.99], [-0.03, 2.7, 30.98], [-2.75, 5.64, 30.33], [-5.22, 7.86, 29.89], [-0.16, 6.02, 29.76], [-8.74, 5.87, 29.78], [1.05, 4.08, 29.6], [-6.4, 5.81, 29.44], [-1.76, 2.85, 29.59], [-5.27, 3.62, 29.25], [-3.25, 4.3, 28.73], [-6.29, 9.19, 28.32], [-1.45, 4.98, 27.34], [-4.48, 5.57, 27.27], [-0.34, 2.73, 27.57], [-7.3, 4.66, 27.42], [-7.26, 7.47, 27.25], [-3.02, 7.66, 27.18], [1.75, 5.66, 27.29], [-3.44, 2.58, 27.44], [0.13, 6.06, 25.94], [-6.33, 6.08, 25.94], [-1.52, 2.83, 25.3], [-4.69, 2.75, 25.23], [-4.74, 7.58, 25.39], [-3.13, 4.54, 25.49]], "largest_force_eV_per_A": 0.043}, "notes_on_the_results": {"warnings": ["LaYO₃'s bare levels, and so the dipole, are those of its partly filled plane, and may be far from a real surface's. So may the line-up, where the crystals hardly bond.", "The joined cell has rearranged, moving an atom of O in LaYO₃ by 3.4 Å, and another search could end elsewhere."]}, "run_times": ["structure search with the learned potential PET-MAD and D3 (192 atoms): 700 s on 16 vCPUs (AMD EPYC).", "r²SCAN+rVV10 potentials and edges of a bulk crystal in our DFT code, 2 runs (4 to 20 atoms): 4 to 8 s each on 16 vCPUs (AMD EPYC).", "HSE06 band edges of a bulk crystal in our DFT code (4 atoms): 8 s on 16 vCPUs (Intel Xeon).", "HSE06 band edges of a bulk crystal in our DFT code (20 atoms): 29 s on 60 vCPUs (AMD EPYC).", "r²SCAN+rVV10 relaxation of a slab in our DFT code, 3 runs (80 to 192 atoms): 58 to 486 s each on 16 vCPUs (AMD EPYC).", "r²SCAN+rVV10 single point of a slab in our DFT code, 3 runs (80 to 192 atoms): 39 to 105 s each on 16 vCPUs (AMD EPYC, Intel Xeon)."]}